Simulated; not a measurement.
{"material": "A monolayer of SiS, of SnS's type, with 180° walls", "series": ["180° walls in monolayers of SnS's type, with X and S: the element X changes", "180° walls in monolayers of SnS's type, with Si and X: the element X changes"], "method": "Plane-wave PAW DFT in VASP, with static nuclei and no spin or spin–orbit coupling, for a free-standing layer. The layer's type of structure is assumed, and it may never have been made in that form. Stripes of the two polarities, with two uncharged walls along the first lattice vector, are relaxed in r²SCAN+rVV10, PBEsol and LDA, each on its own uniform layer's lattice, at 400 eV and 8×1 k-points in the wider cell. The starts aren't shaken, so a wall may be at a minimum or at the top of its barrier to motion, and no reconstruction was searched for. The FFT grids are set by hand, so that compared runs share them, and VASP warns wherever one is under its accurate size.", "definitions": "The layer has two puckered planes, in a rectangular cell of 4 atoms. Its polar shift is the metals' along x (armchair), against the chalcogens that they face across the layer. A wall's energy is half the stripes' over the uniform layer's in the same cell, per length, and is negative if stripes are preferred. It's a lone wall's only where the stripes reach nearly the whole uniform shift. Its width is twice the uniform shift over the steepest gradient between rows, and so can't be much under their spacing.", "known_errors": ["These walls weren't checked against measurements. Their energy follows the depth of the polar well, which differs widely between the methods."], "walls that start on a row with an upper metal, in a period of 6 cells": {"energy_of_a_wall_meV_per_A": {"r²SCAN+rVV10": 331.91, "PBEsol": 261.17, "LDA": 259.01}, "share_of_the_uniform_shift_that_the_stripes_reach": {"r²SCAN+rVV10": 1.06, "PBEsol": 1.05, "LDA": 1.04}, "r²SCAN+rVV10": {"distance_between_walls_A": 10.0, "polar_shift_of_each_row_A": [0.0, 0.785, 0.894, 0.824, 0.894, 0.785, 0.0, -0.785, -0.894, -0.824, -0.894, -0.785], "polar_shift_with_no_walls_A": 0.844}}, "walls that start on a row with an upper metal, in a period of 10 cells": {"energy_of_a_wall_meV_per_A": {"r²SCAN+rVV10": 329.54, "PBEsol": 259.87, "LDA": 257.68}, "width_A": {"r²SCAN+rVV10": 3.9, "PBEsol": 3.8, "LDA": 3.9}, "share_of_the_uniform_shift_that_the_stripes_reach": {"r²SCAN+rVV10": 1.07, "PBEsol": 1.06, "LDA": 1.06}, "r²SCAN+rVV10": {"distance_between_walls_A": 16.6, "polar_shift_of_each_row_A": [0.0, 0.78, 0.905, 0.832, 0.833, 0.842, 0.833, 0.832, 0.905, 0.78, 0.0, -0.78, -0.905, -0.832, -0.833, -0.842, -0.833, -0.832, -0.905, -0.78], "polar_shift_with_no_walls_A": 0.844}}, "walls that start between two rows, in a period of 6 cells": {"energy_of_a_wall_meV_per_A": {"r²SCAN+rVV10": 196.74, "PBEsol": 196.05, "LDA": 215.65}, "share_of_the_uniform_shift_that_the_stripes_reach": {"r²SCAN+rVV10": 1.14, "PBEsol": 0.99, "LDA": 1.01}, "r²SCAN+rVV10": {"distance_between_walls_A": 10.0, "polar_shift_of_each_row_A": [-0.96, 0.96, 0.746, 0.876, 0.876, 0.746, 0.96, -0.96, -0.746, -0.876, -0.876, -0.746], "polar_shift_with_no_walls_A": 0.844}}, "walls that start between two rows, in a period of 10 cells": {"energy_of_a_wall_meV_per_A": {"r²SCAN+rVV10": 196.69, "PBEsol": 193.18, "LDA": 212.11}, "width_A": {"r²SCAN+rVV10": 1.6, "PBEsol": 4.4, "LDA": 3.8}, "share_of_the_uniform_shift_that_the_stripes_reach": {"r²SCAN+rVV10": 1.14, "PBEsol": 1.01, "LDA": 1.02}, "r²SCAN+rVV10": {"distance_between_walls_A": 16.6, "polar_shift_of_each_row_A": [-0.96, 0.96, 0.755, 0.865, 0.851, 0.837, 0.837, 0.851, 0.865, 0.755, 0.96, -0.96, -0.755, -0.865, -0.851, -0.837, -0.837, -0.851, -0.865, -0.755], "polar_shift_with_no_walls_A": 0.844}}, "lower_wall_in_the_wider_stripes": {"r²SCAN+rVV10": "between two rows", "PBEsol": "between two rows", "LDA": "between two rows"}, "methods_agree_on_its_energy's_sign": "yes", "r²SCAN+rVV10_structure_of_the_wider_stripes_with_walls_between_two_rows": {"cell_A": [[4.7267, 0.0, 0.0], [0.0, 33.2497, 0.0], [0.0, 0.0, 17.0]], "fractional_positions": {"Si": "0.8050 0.9983 0.5909; 0.7859 0.0517 0.4091; 0.2710 0.0994 0.5668; 0.7797 0.1509 0.4217; 0.2773 0.1996 0.5709; 0.7750 0.2508 0.4254; 0.2750 0.2992 0.5746; 0.7773 0.3504 0.4291; 0.2797 0.3991 0.5783; 0.7710 0.4506 0.4332; 0.2859 0.4983 0.5909; 0.3050 0.5517 0.4091; 0.8199 0.5994 0.5668; 0.3112 0.6509 0.4217; 0.8136 0.6996 0.5709; 0.3159 0.7508 0.4254; 0.8159 0.7992 0.5746; 0.3136 0.8504 0.4291; 0.8112 0.8991 0.5783; 0.3199 0.9506 0.4332", "S": "0.5827 0.0513 0.5310; 0.0082 0.9987 0.4690; 0.5966 0.1499 0.5496; 0.1113 0.1017 0.4382; 0.5979 0.2497 0.5534; 0.0973 0.2009 0.4431; 0.5973 0.3491 0.5569; 0.0979 0.3003 0.4466; 0.6113 0.4483 0.5618; 0.0966 0.4001 0.4504; 0.5082 0.5513 0.5310; 0.0827 0.4987 0.4690; 0.4943 0.6499 0.5496; 0.9796 0.6017 0.4382; 0.4930 0.7497 0.5534; 0.9936 0.7009 0.4431; 0.4936 0.8491 0.5569; 0.9930 0.8003 0.4466; 0.4796 0.9483 0.5618; 0.9943 0.9001 0.4504"}}, "run_times": ["r²SCAN+rVV10 relaxation in VASP (4 atoms): 671 s on 8 vCPUs (Intel Xeon).", "r²SCAN+rVV10 relaxation in VASP, 2 runs (4 atoms): 202 to 357 s each on 16 vCPUs (AMD EPYC).", "r²SCAN+rVV10 relaxation in VASP, 11 runs (24 to 40 atoms): 139 to 2,616 s each on 32 vCPUs (AMD EPYC).", "PBEsol relaxation in VASP (4 atoms): 459 s on 8 vCPUs (AMD EPYC).", "PBEsol relaxation in VASP (4 atoms): 158 s on 16 vCPUs (AMD EPYC).", "PBEsol relaxation in VASP, 7 runs (24 to 40 atoms): 81 to 1,880 s each on 32 vCPUs (AMD EPYC, Intel Xeon).", "LDA relaxation in VASP (4 atoms): 286 s on 8 vCPUs (Intel Xeon).", "LDA relaxation in VASP (4 atoms): 143 s on 16 vCPUs (AMD EPYC).", "LDA relaxation in VASP, 7 runs (24 to 40 atoms): 79 to 1,887 s each on 32 vCPUs (AMD EPYC, Intel Xeon)."]}